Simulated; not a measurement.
{"title": "Diffusion of Si through HfN, as an interstitial", "series": ["Guests in HfN, between the sites", "Si in conducting nitrides, between the sites"], "method": "Plane-wave PAW DFT in our DFT code, in a neutral periodic cell of the ideal crystal, of fixed size, at 0 K, with no zero-point energy or spin–orbit coupling. The learned potentials PET-MAD-S 1.6 and PET-OMat-S 1.0 proposed starting structures, and give none of the values. r²SCAN relaxed them with quicker settings: a 2×2×2 k-mesh, a smearing of 0.2 eV, coarser grids, larger cores for a host's late metals, and plane waves that fade out around 390 eV. r²SCAN's energies are single points at those structures, on a 6×6×6 mesh (interpolated from a coarser one) with that cutoff at 510 eV and a search for lower electronic and magnetic states, and are extrapolated from a smearing of 0.1 eV to none. PBEsol, RPBE and optB86b-vdW gave single points on the coarse mesh, with spin only where r²SCAN has moments and with those structures stretched to each one's own lattice, and take r²SCAN's correction for the mesh. HSE06 did likewise at r²SCAN's lattice, for r²SCAN's lowest form and highest saddle alone, though a hybrid on so coarse a mesh is unreliable in a conductor.", "search": "As the barrier was high, each potential led a search of its own. In the one that is kept, the potential found 12 forms and tried 71 paths between them. Over both, r²SCAN made 29 relaxations, screened the saddles that could matter by single points, and made 13 climbing-image elastic bands, from bent starts. No saddle's vibrations were calculated. The search lets the guest push out a host atom that stays near, but adds no other defect to the ideal crystal. This is diffusion through the perfect lattice, while in a real film grain boundaries are often much faster.", "definitions": "The migration barrier is the highest saddle of the lowest path found on which the guest can travel without end, over the defect's lowest form. The highest saddle over the guest's own element is the solution energy plus the barrier. The guest comes from diamond-cubic Si. A relaxation volume is by how much the defect would swell a free crystal, and directions are on the conventional cell's three axes.", "known_errors": "Interstitials' barriers in compounds haven't been checked against measurements. In tests, a final mesh 1.6 times as dense moved 9 barriers by 0.01 eV on average (0.4% of their size, and 0.03 eV at most), and 21 vacancies' formation energies by 0.03 eV on average (1.4% of their size, and 0.13 eV at most). Cells of twice the size moved 14 barriers by 0.09 eV on average (3.0% of their size, and 0.39 eV at most), and 12 vacancies' formation energies by 0.07 eV on average (2.3% of their size, and 0.29 eV at most). VASP in our DFT code's place moved 7 barriers by 0.01 eV on average (0.3% of their size, and 0.02 eV at most), and 4 vacancies' formation energies by 0.01 eV on average (0.3% of their size, and 0.02 eV at most). The search can miss a lower path or form. Of 53 routes that a test searched again, twice as hard and with other potentials, 4 ended with a saddle or a resting form over 0.1 eV lower, and 2 with one that much higher, by up to 23% of the barrier. ", "host": {"name": "HfN", "structure": "rock salt", "space_group": "Fm-3m (225)", "r²SCAN lattice constants, Å": [4.526, 4.526, 4.526], "r²SCAN bulk modulus, GPa": 282, "supercell": "128 sites, at least 12.8 Å from their images", "formation energy, eV per atom": {"r²SCAN": -1.88, "PBEsol": -1.88, "RPBE": -1.46, "optB86b-vdW": -1.88}, "r²SCAN mean Bader charges, e": {"Hf": 2.02, "N": -2.02}, "r²SCAN chemical potentials, in eV from the pure elements'": {"Hf-rich (where N vacancies cost nothing)": {"Hf": -0.43, "N": -3.33}, "N-rich (where Hf vacancies cost nothing)": {"Hf": -1.31, "N": -2.44}}}, "values": {"migration barrier, eV": {"r²SCAN": 3.34, "PBEsol": 3.16, "RPBE": 3.05, "optB86b-vdW": 3.11, "HSE06": 3.53}, "solution energy, eV": {"r²SCAN": 7.35, "PBEsol": 7.51, "RPBE": 6.89, "optB86b-vdW": 7.39}, "highest saddle over the guest's own element, eV": {"r²SCAN": 10.68, "PBEsol": 10.68, "RPBE": 9.94, "optB86b-vdW": 10.5}, "directions": "That barrier is for travel in all three dimensions.", "with the guest never resting on a host atom's site": {"lowest such form over the lowest of all, eV": {"r²SCAN": 3.24, "PBEsol": 3.05, "RPBE": 3.03, "optB86b-vdW": 3.03}, "migration barrier from that form, eV": {"r²SCAN": 0.88, "PBEsol": 0.37, "RPBE": 0.82, "optB86b-vdW": 0.6}}, "agreement": "r²SCAN, PBEsol, RPBE and optB86b-vdW put the migration barrier from 3.05 to 3.34 eV, a spread of 9% of r²SCAN's value."}, "rates": {"about": "Each is log₁₀ of a rate in s⁻¹, as ν exp(−E/kT) with that functional's energy. ν is 13 THz, the frequency in a sine-shaped well of the limiting hop's r²SCAN height, length and mass. That leaves out the entropy and the number of equivalent hops, which can add two or more decades, and an error of 0.1 eV is 0.75 decades at 400 °C.", "one interstitial's passages over the highest saddle": {"100 °C": {"r²SCAN": -31.9, "PBEsol": -29.6, "RPBE": -28.1, "optB86b-vdW": -28.9}, "400 °C": {"r²SCAN": -11.9, "PBEsol": -10.6, "RPBE": -9.7, "optB86b-vdW": -10.2}, "800 °C": {"r²SCAN": -2.6, "PBEsol": -1.8, "RPBE": -1.2, "optB86b-vdW": -1.5}}}, "the lowest form, in r²SCAN": {"form": "The guest is on a site of N, 0.02 Å from its centre. An atom of N lies off the sites, 1.71 Å from the guest.", "guest's nearest atoms' distances, Å": {"N": [1.71]}, "guest's Bader charge, e": -0.7, "guest's Bader volume, Å³": 14.7, "guest's moment, μB": 0.0, "relaxation volume, Å³": 22.7, "atoms around the guest (x y z from it, Å)": "N 0.99 0.99 -0.99; Hf -2.38 0.00 0.00; Hf 0.00 -2.38 0.00; Hf 0.00 0.00 2.38; Hf -0.04 2.46 0.06; Hf 2.46 -0.04 0.06; Hf -0.05 -0.05 -2.46; N 0.02 -2.30 2.30; N -2.30 0.02 2.30; N -2.30 -2.30 -0.02; N -2.29 2.33 -0.01; N 2.33 -2.29 -0.01; N -2.29 0.02 -2.33; N 0.02 -2.29 -2.33; N 2.33 0.01 2.30; N 0.01 2.33 2.30; N -0.15 2.44 -2.44; N 2.44 -0.15 -2.44; N 2.44 2.44 0.15"}, "the highest saddle, in r²SCAN": {"on a hop in which": "the guest moves 1.59 Å and an atom of N moves 1.47 Å", "guest's nearest atoms' distances, Å": {"N": [1.73, 2.23]}, "guest's Bader charge, e": 0.31, "guest's Bader volume, Å³": 11.2, "guest's moment, μB": 0.0, "relaxation volume, Å³": 24.7, "atoms around the guest (x y z from it, Å)": "N 1.22 -1.22 0.00; N -1.57 1.57 0.00; Hf -1.96 -1.13 0.00; Hf 1.13 1.96 -0.01; Hf 0.78 -0.78 2.25; Hf 0.77 -0.78 -2.25; N -1.61 -0.85 2.31; N 0.85 1.61 2.31; N 0.85 1.61 -2.31; N -1.61 -0.85 -2.31; Hf -1.43 1.43 2.18; Hf -1.43 1.43 -2.19; Hf 0.75 -3.20 0.00; Hf 3.20 -0.75 0.00"}, "path": {"about": "Energies here are r²SCAN's with the quicker settings, over form A, which is the lowest with the final ones. These hops can be repeated without end, and each round advances the guest by 1.6 Å along [1 -1 0] on average.", "forms": {"A": {"energy, eV": 0.0, "form": "The guest is on a site of N, 0.02 Å from its centre. An atom of N lies off the sites, 1.71 Å from the guest."}, "B": {"energy, eV": 3.23, "form": "The guest lies off the sites, 1.6 Å from the nearest."}}, "hops": [{"from": "A", "to": "B", "in which": "the guest moves 1.59 Å and an atom of N moves 1.47 Å", "top, eV": 3.38}, {"from": "B", "to": "A", "in which": "the guest moves 1.59 Å and an atom of N moves 1.47 Å", "top, eV": 3.38}]}, "run_times": ["r²SCAN relaxation of the perfect supercell, in our DFT code (128 atoms): 129 s on 16 vCPUs (AMD EPYC).", "r²SCAN single points at the full cutoff, on the fine mesh with a search for lower electronic states, and on the coarse mesh, in our DFT code, 4 runs (128 to 129 atoms): 49 to 60 s each on one H100.", "single points in PBEsol, RPBE, optB86b-vdW, in our DFT code, 2 runs (128 to 129 atoms): 206 to 4,891 s each on 8 vCPUs (AMD EPYC, Intel Xeon).", "relaxations of a reference crystal or molecule in each functional, in our DFT code, 8 runs (2 to 8 atoms): 6 to 22 s each on 8 vCPUs (AMD EPYC).", "a search for forms and paths with the learned potential PET-OMat-S 1.0, which only proposes structures (129 atoms): 1,961 s on 8 vCPUs (AMD EPYC).", "a stretch of the search for the lowest path, which is many r²SCAN relaxations and elastic bands, in our DFT code, 7 runs (129 atoms): 6 to 4,320 s each on 16 vCPUs (AMD EPYC, Intel Xeon).", "a search for forms and paths with the learned potential PET-MAD-S 1.6, which only proposes structures (129 atoms): 5,811 s on 8 vCPUs (AMD EPYC).", "r²SCAN single points at the full cutoff, on the fine mesh with a search for lower electronic states, and on the coarse mesh, in our DFT code (129 atoms): 1,520 s on 32 vCPUs (AMD EPYC 9755).", "single points in HSE06, in our DFT code (129 atoms): 87 s on one H100."]}